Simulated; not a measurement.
{"material": "P6₃/mmc Mg(10-10) on Pmn2₁ AgCd₂GaS₄(010)", "family": "metals on semiconductors and insulators", "design": {"substrate": "AgCd2GaS4", "film": "Mg", "fit": 1}, "method": "One abrupt interface between two stoichiometric slabs in vacuum, at 0 K, with the film strained to the substrate. Indices are on the axes of each space group's standard setting. Each crystal was relaxed beforehand in r²SCAN+rVV10 in VASP. The learned potential PET-MAD ranked its faces and endings, and with D3 chose the arrangement, and but for magnetic metals and some other magnets set the film's thinning and inner displacements and each slab's far face, which DFT holds as they are. r²SCAN+rVV10 in our DFT code (PAW, 480 eV, dipole correction) relaxed up to 6 Å on each side of the interface, and the same atoms of each slab alone, for up to three pairs of endings. The values are those of the pair with the highest work of separation less the cost of its two cuts, which is the potential's less what the bare slabs gain in DFT. Band edges are those of the unstrained bulk crystals in HSE06, plus any spin–orbit shift from r²SCAN in VASP, lined up by the atoms' potentials in each slab's middle, and followed to the interface along any field there.", "check_against_measurements": {"summary": "The barriers were compared with published measurements on 249 pairs, whatever face was measured and with a pair's two barriers related by its measured gap, and were 0.45 eV off for electrons and 0.53 for holes (root mean square), with the largest misses on wide gaps. Their differences between two substrates under one metal beat predicting none, though for electrons only narrowly without the gaps of over 5 eV, but those between two metals on one substrate didn't: they were 0.44 eV off against 0.38, though 70% of those measured at 0.2 eV or more had the right sign. The works were compared with those of 62 pairs, mostly from liquid drops on ceramics or glass and then raised by 28% (the median by which the solid metals' calculated surface energies exceed their liquids' measured surface tensions), and were 0.76 J/m² too high on average, most of all on nitrides, SiC and diamond, and their differences were worse than predicting none (1.04 against 0.54 J/m²). The dipole is unchecked. Where two metals' barriers were calculated to differ by 0.65 eV or more, the measured difference was typically a third of that, so a ranking of metals is the calculation's, and may not hold in real contacts. The 25 electron barriers that were calculated at 0.6 eV or less, with 1.5 eV or more for holes, were 0.5 eV too low on average. About a fifth of the library was added after this comparison: most of its magnets, ordered alloys and semimetals, every crystal of over 24 atoms, and those with Pr, Nd or a noble gas. Eleven electron barriers with those metals, seven of them Cr's, were then 0.77 eV off, or 0.43 without Cr on BN, which was 2.2 eV too low. Three more were stopped unfinished.", "properties": {"electron barrier": {"bar": "missed, with an error in a change of substrate of 0.63 eV, against a bar of 0.40 and 1.31 for predicting no change", "least_change_taken_as_resolved": "0.65 eV"}, "hole barrier": {"bar": "missed, with an error in a change of substrate of 0.80 eV, against a bar of 0.40 and 1.71 for predicting no change", "least_change_taken_as_resolved": "0.8 eV"}}, "failed": {"a barrier's change between two metals on one substrate": "an error of 0.44 eV, against a bar of 0.40 and 0.38 for predicting no change", "work of separation": "an error in a change of 1.04 J/m², against a bar of 0.45 and 0.54 for predicting no change"}}, "known_limit": "Against measurements of liquid metals on crystals with a gap, this method's works of separation did worse than predicting no change. They are those of ideal, clean faces, and can be many times the measured ones, above all on diamond, SiC and nitrides.", "warnings": ["Nothing tests how far the two crystals would react in time, or whether this interface could be grown. Other faces, endings or oxygen contents can give very different values."], "caution": "Some of these results are doubtful; see the notes after them.", "substrate": {"formula": "AgCd2GaS4", "space_group": "Pmn2_1", "lattice_lengths_A": [8.135, 6.902, 6.609], "face": "(010)", "cells_in_the_ending": 1, "outer_planes_before_relaxing": "Cd₂S₂, AgGaS₂ at 1.1 Å", "on_the_relaxed_bare_face": "each element's outermost atom lies at a depth of 0.0 Å for S, 0.8 Å for Cd, 1.1 Å for Ga and 1.2 Å for Ag", "hse06_gap_eV": 2.23, "r2scan_rvv10_gap_without_spin_orbit_coupling_eV": 1.56, "spin_orbit_coupling_included": true, "bare_ionisation_energy_eV": 6.63, "bare_electron_affinity_eV": 4.4}, "film": {"formula": "Mg", "space_group": "P6_3/mmc", "lattice_lengths_A": [3.142, 3.142, 5.236], "face": "(10-10)", "cells_in_the_ending": 1, "outer_planes_before_relaxing": "Mg, Mg at 0.9 Å, Mg at 2.7 Å", "note": "The lattice lengths are the unstrained crystal's, and the bare levels the strained film's.", "bare_work_function_eV": 3.76}, "fit": "7 cells of Mg(10-10) on 2 of AgCd₂GaS₄(010), with [1-21-6] along [101], in 107.5 Å² and 198 atoms; the film is strained by −2.5% and −4.2% in the plane and +2.3% along its normal", "values": {"electron_barrier_eV": 0.43, "hole_barrier_eV": 1.8, "work_of_separation_J_per_m2": 0.94, "shortest_distance_across_A": 2.43, "interface_dipole_eV": -1.06}, "standard_errors": {}, "definitions": {"electron_barrier_eV": "The substrate's conduction edge less the Fermi level.", "hole_barrier_eV": "The Fermi level less the substrate's valence edge.", "work_of_separation_J_per_m2": "The energy to part the interface into two relaxed slabs, with the film still strained.", "shortest_distance_across_A": "The shortest distance between an atom of the substrate and one of the film.", "interface_dipole_eV": "How far joining raises the film's levels against the substrate's, from where a common vacuum level puts them."}, "search": ["the learned potential PET-MAD, with D3's dispersion, relaxed 32 placings, and has a work of separation of 0.97 J/m² for this one", "AgCd₂GaS₄ ends, before relaxing and in one cell of its face, in Cd₂S₂, AgGaS₂ at 1.1 Å", "Mg ends, before relaxing and in one cell of its face, in Mg, Mg at 0.9 Å, Mg at 2.7 Å"], "other_endings": [], "bonding": "shortest distance across 2.43 Å (Mg–S, the film's atom first); contacts within 1.17 times their covalent radii and 0.7 Å of both atoms' shortest: Mg–S 7.4 per nm² at 2.43–2.71 Å, Mg–Cd 11.2 per nm² at 2.78–3.30 Å, Mg–Ag 0.9 per nm² at 3.20 Å", "structure": {"cell_A": [[6.609, 8.135, 0.0], [-6.609, 8.135, 0.0], [0.0, 0.0, 53.76]], "symbols": "Cd Cd S S S Ga Ag S S Ag Ga S S S Cd Cd Cd Cd S S S Ga Ag S S Ag Ga S S S Cd Cd Cd Cd S S S Ga Ag S S Ag Ga S S S Cd Cd Cd Cd S S S Ga Ag S S Ag Ga S S S Cd Cd Cd Cd S S S Ga Ag S S Ag Ga S S S Cd Cd Cd Cd S S S Ga Ag S S Ag Ga S S S Cd Cd Cd Cd S S S Ga Ag S S Ag Ga S S S Cd Cd Cd Cd S S S Ga Ag S S Ag Ga S S S Cd Cd Mg Mg Mg Mg Mg Mg Mg Mg Mg Mg Mg Mg Mg Mg Mg Mg Mg Mg Mg Mg Mg Mg Mg Mg Mg Mg Mg Mg Mg Mg Mg Mg Mg Mg Mg Mg Mg Mg Mg Mg Mg Mg Mg Mg Mg Mg Mg Mg Mg Mg Mg Mg Mg Mg Mg Mg Mg Mg Mg Mg Mg Mg Mg Mg Mg Mg Mg Mg Mg Mg", "substrate_atoms": 128, "positions_from_the_learned_potential_A": [[-2.85, 10.18, 7.9], [3.75, 6.09, 7.91], [-0.57, 10.33, 7.13], [-0.57, 14.09, 7.14], [2.34, 4.07, 8.18], [0.03, 4.07, 8.21], [6.53, 8.15, 8.33], [-4.09, 8.14, 8.64], [-0.71, 12.2, 10.43], [-3.26, 12.2, 10.54], [-3.29, 8.14, 10.78], [-1.02, 8.14, 10.76], [-4.04, 10.03, 11.76], [2.57, 6.24, 11.76], [0.03, 2.06, 11.77], [0.03, 6.08, 11.77], [-3.27, 10.15, 14.18], [3.33, 6.12, 14.18], [-0.74, 10.31, 14.19], [-0.74, 14.1, 14.19], [2.29, 4.07, 15.2], [0.01, 4.07, 15.21], [-6.6, 8.14, 15.31], [-4.07, 8.14, 15.5], [-0.76, 12.2, 17.36], [-3.3, 12.2, 17.54], [-3.29, 8.14, 17.64], [-1.02, 8.14, 17.65], [-4.04, 10.03, 18.66], [2.57, 6.24, 18.66], [0.03, 2.06, 18.67], [0.03, 6.08, 18.67], [-3.27, 10.15, 21.09], [3.33, 6.12, 21.09], [-0.74, 10.31, 21.09], [-0.74, 14.1, 21.09], [2.29, 4.07, 22.1], [0.01, 4.07, 22.12], [-6.6, 8.14, 22.22], [-4.07, 8.14, 22.4], [-0.76, 12.2, 24.26], [-3.3, 12.2, 24.44], [-3.29, 8.14, 24.54], [-1.02, 8.14, 24.56], [-4.04, 10.03, 25.57], [2.57, 6.24, 25.57], [0.03, 2.06, 25.57], [0.03, 6.08, 25.57], [-3.28, 10.19, 27.98], [3.31, 6.12, 27.97], [-0.73, 10.25, 27.98], [-0.75, 14.1, 27.98], [2.29, 4.09, 29.07], [0.0, 4.1, 29.04], [-6.37, 8.16, 28.81], [-3.9, 8.07, 29.27], [-0.92, 12.09, 31.02], [3.15, 4.2, 31.51], [-3.32, 8.12, 31.47], [-1.06, 8.26, 31.86], [-4.27, 10.03, 32.26], [2.64, 6.49, 32.64], [-0.26, 1.88, 32.7], [-0.28, 5.99, 32.81], [3.76, 10.18, 7.9], [-2.86, 6.09, 7.91], [-0.57, 2.19, 7.13], [-0.57, 5.96, 7.14], [2.34, 12.2, 8.18], [0.03, 12.21, 8.21], [-0.08, 8.15, 8.33], [2.52, 8.14, 8.64], [-0.71, 4.07, 10.43], [-3.26, 4.07, 10.54], [3.31, 8.14, 10.78], [5.59, 8.14, 10.76], [2.57, 10.03, 11.76], [-4.04, 6.24, 11.76], [0.03, 10.19, 11.77], [0.03, 14.21, 11.77], [3.33, 10.15, 14.18], [-3.27, 6.12, 14.18], [-0.74, 2.17, 14.19], [-0.74, 5.96, 14.19], [2.29, 12.2, 15.2], [0.01, 12.2, 15.21], [0.01, 8.14, 15.31], [2.54, 8.14, 15.5], [-0.76, 4.07, 17.36], [-3.3, 4.07, 17.54], [3.32, 8.14, 17.64], [5.59, 8.14, 17.65], [2.57, 10.03, 18.66], [-4.04, 6.24, 18.66], [0.03, 10.19, 18.67], [0.03, 14.21, 18.67], [3.33, 10.15, 21.09], [-3.27, 6.12, 21.09], [-0.74, 2.17, 21.09], [-0.74, 5.96, 21.09], [2.29, 12.2, 22.1], [0.01, 12.2, 22.12], [0.01, 8.14, 22.22], [2.54, 8.14, 22.4], [-0.76, 4.07, 24.26], [-3.3, 4.07, 24.44], [3.32, 8.14, 24.54], [5.59, 8.14, 24.56], [2.57, 10.03, 25.57], [-4.04, 6.24, 25.57], [0.03, 10.19, 25.57], [0.03, 14.21, 25.57], [3.32, 10.15, 27.97], [-3.22, 6.02, 27.94], [-0.75, 2.22, 27.98], [-0.69, 6.03, 28.04], [2.29, 12.18, 29.08], [0.0, 12.17, 28.94], [-0.2, 8.18, 29.44], [2.39, 8.14, 29.22], [-0.75, 4.06, 31.21], [-3.29, 4.14, 31.43], [3.31, 8.22, 31.25], [5.57, 8.26, 31.06], [2.68, 9.99, 32.61], [-4.26, 6.26, 32.53], [0.34, 11.32, 33.07], [-0.42, 14.25, 32.17], [1.18, 11.28, 46.63], [-3.07, 4.89, 45.72], [2.6, 10.7, 43.86], [-1.65, 4.31, 42.89], [1.18, 11.28, 41.08], [-3.07, 4.89, 40.09], [2.6, 10.66, 38.33], [-1.72, 4.24, 37.3], [1.35, 11.27, 35.68], [-2.98, 5.06, 34.39], [-0.71, 6.63, 46.63], [1.65, 8.38, 45.72], [0.71, 6.05, 43.86], [3.07, 7.8, 42.89], [-0.71, 6.63, 41.08], [1.66, 8.38, 40.09], [0.76, 6.06, 38.28], [3.1, 7.91, 37.0], [-0.67, 6.63, 35.64], [1.63, 8.3, 34.21], [4.01, 10.12, 46.63], [-0.24, 3.73, 45.72], [5.43, 9.54, 43.86], [1.18, 3.15, 42.89], [4.02, 10.12, 41.08], [-0.23, 3.73, 40.09], [5.42, 9.52, 38.29], [1.19, 3.14, 37.35], [4.05, 10.12, 34.9], [-0.22, 3.81, 34.76], [-1.65, 12.44, 46.63], [0.71, 14.19, 45.72], [-0.24, 11.86, 43.86], [2.13, 13.61, 42.89], [-1.65, 12.44, 41.08], [0.71, 14.19, 40.09], [-0.22, 11.86, 38.28], [-4.46, 5.49, 37.35], [-1.52, 12.28, 35.33], [0.82, 14.2, 34.68], [-3.54, 7.8, 46.63], [-1.18, 9.54, 45.72], [-2.12, 7.21, 43.86], [0.24, 8.96, 42.89], [-3.54, 7.79, 41.08], [-1.18, 9.54, 40.09], [-2.09, 7.21, 38.34], [0.24, 8.96, 37.24], [-3.54, 7.83, 35.7], [-1.31, 9.26, 34.27], [2.12, 5.47, 46.63], [4.49, 7.21, 45.72], [3.54, 4.89, 43.86], [-0.71, 14.77, 42.89], [2.13, 5.47, 41.08], [4.49, 7.21, 40.09], [3.56, 4.91, 38.26], [-0.72, 14.73, 37.3], [2.22, 5.4, 35.48], [4.55, 7.03, 34.38], [0.24, 0.82, 46.63], [-4.01, 10.7, 45.72], [-4.96, 8.37, 43.86], [-2.59, 10.12, 42.89], [0.24, 0.82, 41.08], [-4.01, 10.7, 40.09], [-4.96, 8.39, 38.33], [-2.57, 10.14, 37.29], [0.13, 0.82, 35.55], [-4.03, 10.65, 34.58]], "relaxed_positions_A": [[-2.85, 10.18, 7.9], [3.75, 6.09, 7.91], [-0.57, 10.33, 7.13], [-0.57, 14.09, 7.14], [2.34, 4.07, 8.18], [0.03, 4.07, 8.21], [6.53, 8.15, 8.33], [-4.09, 8.14, 8.64], [-0.71, 12.2, 10.43], [-3.26, 12.2, 10.54], [-3.29, 8.14, 10.78], [-1.02, 8.14, 10.76], [-4.04, 10.03, 11.76], [2.57, 6.24, 11.76], [0.03, 2.06, 11.77], [0.03, 6.08, 11.77], [-3.27, 10.15, 14.18], [3.33, 6.12, 14.18], [-0.74, 10.31, 14.19], [-0.74, 14.1, 14.19], [2.29, 4.07, 15.2], [0.01, 4.07, 15.21], [-6.6, 8.14, 15.31], [-4.07, 8.14, 15.5], [-0.76, 12.2, 17.36], [-3.3, 12.2, 17.54], [-3.29, 8.14, 17.64], [-1.02, 8.14, 17.65], [-4.04, 10.03, 18.66], [2.57, 6.24, 18.66], [0.03, 2.06, 18.67], [0.03, 6.08, 18.67], [-3.27, 10.15, 21.09], [3.33, 6.12, 21.09], [-0.74, 10.31, 21.09], [-0.74, 14.1, 21.09], [2.29, 4.07, 22.1], [0.01, 4.07, 22.12], [-6.6, 8.14, 22.22], [-4.07, 8.14, 22.4], [-0.76, 12.2, 24.26], [-3.3, 12.2, 24.44], [-3.29, 8.14, 24.54], [-1.02, 8.14, 24.56], [-4.04, 10.03, 25.57], [2.57, 6.24, 25.57], [0.03, 2.06, 25.57], [0.03, 6.08, 25.57], [-3.27, 10.18, 27.99], [3.33, 6.13, 27.98], [-0.73, 10.25, 27.97], [-0.74, 14.1, 27.97], [2.28, 4.09, 29.02], [-0.0, 4.12, 29.03], [-6.37, 8.17, 28.84], [-3.9, 8.09, 29.28], [-0.91, 12.07, 31.02], [3.15, 4.21, 31.44], [-3.31, 8.12, 31.49], [-1.06, 8.26, 31.87], [-4.26, 10.05, 32.25], [2.64, 6.49, 32.57], [-0.26, 1.92, 32.7], [-0.17, 5.99, 32.83], [3.76, 10.18, 7.9], [-2.86, 6.09, 7.91], [-0.57, 2.19, 7.13], [-0.57, 5.96, 7.14], [2.34, 12.2, 8.18], [0.03, 12.21, 8.21], [-0.08, 8.15, 8.33], [2.52, 8.14, 8.64], [-0.71, 4.07, 10.43], [-3.26, 4.07, 10.54], [3.31, 8.14, 10.78], [5.59, 8.14, 10.76], [2.57, 10.03, 11.76], [-4.04, 6.24, 11.76], [0.03, 10.19, 11.77], [0.03, 14.21, 11.77], [3.33, 10.15, 14.18], [-3.27, 6.12, 14.18], [-0.74, 2.17, 14.19], [-0.74, 5.96, 14.19], [2.29, 12.2, 15.2], [0.01, 12.2, 15.21], [0.01, 8.14, 15.31], [2.54, 8.14, 15.5], [-0.76, 4.07, 17.36], [-3.3, 4.07, 17.54], [3.32, 8.14, 17.64], [5.59, 8.14, 17.65], [2.57, 10.03, 18.66], [-4.04, 6.24, 18.66], [0.03, 10.19, 18.67], [0.03, 14.21, 18.67], [3.33, 10.15, 21.09], [-3.27, 6.12, 21.09], [-0.74, 2.17, 21.09], [-0.74, 5.96, 21.09], [2.29, 12.2, 22.1], [0.01, 12.2, 22.12], [0.01, 8.14, 22.22], [2.54, 8.14, 22.4], [-0.76, 4.07, 24.26], [-3.3, 4.07, 24.44], [3.32, 8.14, 24.54], [5.59, 8.14, 24.56], [2.57, 10.03, 25.57], [-4.04, 6.24, 25.57], [0.03, 10.19, 25.57], [0.03, 14.21, 25.57], [3.34, 10.15, 27.97], [-3.22, 6.05, 27.95], [-0.75, 2.23, 27.97], [-0.7, 6.04, 28.03], [2.28, 12.18, 29.03], [-0.0, 12.17, 28.95], [-0.19, 8.19, 29.46], [2.38, 8.15, 29.19], [-0.74, 4.08, 31.18], [-3.27, 4.15, 31.35], [3.32, 8.23, 31.21], [5.57, 8.27, 31.06], [2.67, 10.0, 32.54], [-4.24, 6.23, 32.48], [0.34, 11.35, 33.13], [-0.43, 14.25, 32.2], [1.16, 11.26, 46.8], [-3.09, 4.87, 45.88], [2.58, 10.68, 44.03], [-1.67, 4.29, 43.06], [1.16, 11.26, 41.25], [-3.08, 4.87, 40.26], [2.58, 10.66, 38.49], [-1.77, 4.19, 37.33], [1.39, 11.25, 35.75], [-2.99, 5.09, 34.39], [-0.73, 6.61, 46.8], [1.63, 8.36, 45.88], [0.69, 6.03, 44.03], [3.05, 7.78, 43.06], [-0.72, 6.61, 41.25], [1.64, 8.36, 40.26], [0.75, 6.04, 38.4], [3.12, 7.94, 37.07], [-0.68, 6.63, 35.69], [1.66, 8.29, 34.21], [4.0, 10.1, 46.8], [-0.25, 3.71, 45.88], [5.41, 9.52, 44.03], [1.16, 3.13, 43.06], [4.0, 10.1, 41.25], [-0.25, 3.71, 40.26], [5.41, 9.51, 38.44], [1.17, 3.13, 37.44], [4.04, 10.13, 34.77], [-0.21, 3.82, 34.79], [-1.67, 12.43, 46.8], [0.69, 14.17, 45.88], [-0.25, 11.84, 44.03], [2.11, 13.59, 43.06], [-1.67, 12.42, 41.25], [0.69, 14.17, 40.26], [-0.24, 11.84, 38.42], [-4.49, 5.49, 37.46], [-1.52, 12.27, 35.46], [0.8, 14.23, 34.69], [-3.56, 7.78, 46.8], [-1.2, 9.52, 45.88], [-2.14, 7.19, 44.03], [0.22, 8.94, 43.06], [-3.56, 7.78, 41.25], [-1.2, 9.52, 40.26], [-2.11, 7.19, 38.46], [0.23, 8.95, 37.33], [-3.56, 7.82, 35.77], [-1.3, 9.24, 34.27], [2.11, 5.45, 46.8], [4.47, 7.2, 45.88], [3.52, 4.87, 44.03], [-0.72, 14.75, 43.06], [2.11, 5.45, 41.25], [4.47, 7.19, 40.26], [3.54, 4.88, 38.43], [-0.74, 14.7, 37.41], [2.23, 5.38, 35.61], [4.51, 6.96, 34.4], [0.22, 0.8, 46.8], [-4.03, 10.68, 45.88], [-4.97, 8.36, 44.03], [-2.61, 10.1, 43.06], [0.22, 0.8, 41.25], [-4.03, 10.68, 40.26], [-4.98, 8.36, 38.47], [-2.59, 10.12, 37.4], [0.11, 0.81, 35.62], [-4.03, 10.63, 34.6]], "largest_force_eV_per_A": 0.017}, "notes_on_the_results": {"warnings": ["The joined cell has rearranged, moving an atom of Cd in AgCd₂GaS₄ by 1.4 Å, and another search could end elsewhere."]}, "run_times": ["structure search with the learned potential PET-MAD and D3 (198 atoms): 297 s on 16 vCPUs (AMD EPYC).", "r²SCAN+rVV10 potentials and edges of a bulk crystal in our DFT code (16 atoms): 10 s on 16 vCPUs (AMD EPYC).", "HSE06 band edges of a bulk crystal in our DFT code (16 atoms): 14 s on 16 vCPUs (AMD EPYC).", "r²SCAN+rVV10 relaxation of a slab in our DFT code, 3 runs (70 to 198 atoms): 120 to 645 s each on 16 vCPUs (Intel Xeon).", "r²SCAN+rVV10 single point of a slab in our DFT code (198 atoms): 333 s on 60 vCPUs (Intel Xeon).", "r²SCAN+rVV10 single point of a slab in our DFT code, 2 runs (70 to 128 atoms): 83 to 391 s each on 16 vCPUs (AMD EPYC, Intel Xeon)."]}